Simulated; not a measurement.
{"material": "C2/c V₂Se₉(110) on F-43m VFeSb(100)", "family": "junctions of semiconductors and insulators", "design": {"substrate": "VFeSb", "film": "V2Se9", "fit": 1}, "method": "One abrupt interface between two stoichiometric slabs in vacuum, at 0 K, with the film strained to the substrate. Indices are on the axes of each space group's standard setting. Each crystal was relaxed beforehand in r²SCAN+rVV10 in VASP. The learned potential PET-MAD ranked its faces and endings, and with D3 chose the arrangement, and but for magnetic metals and some other magnets set the film's thinning and inner displacements and each slab's far face, which DFT holds as they are. r²SCAN+rVV10 in our DFT code (PAW, 480 eV, dipole correction) relaxed up to 6 Å on each side of the interface, and the same atoms of each slab alone, for up to three pairs of endings. The values are those of the pair with the highest work of separation less the cost of its two cuts, which is the potential's less what the bare slabs gain in DFT. Band edges are those of the unstrained bulk crystals in HSE06, plus any spin–orbit shift from r²SCAN in VASP, lined up by the atoms' potentials in each slab's middle, and followed to the interface along any field there.", "check_against_measurements": {"summary": "The valence offsets were compared with published measurements on 103 pairs, whatever face was measured, and the conduction offsets on 40, many of them derived from measured gaps. They were 0.91 and 0.93 eV off (root mean square). Half of the valence offsets were within 0.38 eV, but 19 missed by over 1 eV, and the worst by 3.9 eV. Sorted afterwards, those with a face that is said to be made neutral by a partly filled plane, or with a warning of a field, did no better than predicting no change, and those with a gap of over 6 eV were about 1.2 eV off. The work and the dipole are unchecked. About a fifth of the library was added after this comparison: most of its magnets, ordered alloys and semimetals, every crystal of over 24 atoms, and those with Pr, Nd or a noble gas.", "properties": {"valence offset": {"bar": "missed, with a mean error in a change of 0.92 eV, against a bar of 0.35 and 1.76 for predicting no change", "least_change_taken_as_resolved": "0.95 eV"}, "conduction offset": {"bar": "missed, with a mean error in a change of 0.70 eV, against a bar of 0.35 and 1.42 for predicting no change", "least_change_taken_as_resolved": "0.95 eV"}}}, "known_limit": "Our DFT code often warns that a k-mesh, which is shifted off Γ, lacks the crystal's symmetry. For 107 bulk crystals with that warning, the HSE06 gaps were within 0.1 eV of VASP's. Its effect on the slabs is untested.", "warnings": ["Nothing tests how far the two crystals would react in time, or whether this interface could be grown. Other faces, endings or oxygen contents can give very different values."], "caution": "Some of these results are doubtful; see the notes after them.", "substrate": {"formula": "VFeSb", "space_group": "F-43m", "lattice_lengths_A": [5.738, 5.738, 5.738], "face": "(100)", "cells_in_the_ending": 2, "outer_planes_before_relaxing": "Fe, V₂Sb₂ at 1.4 Å, Fe₂ at 2.9 Å", "on_the_relaxed_bare_face": "each element's outermost atom lies at a depth of 0.0 Å for Fe, 0.9 Å for Sb and 1.3 Å for V", "hse06_gap_eV": 1.44, "r2scan_rvv10_gap_without_spin_orbit_coupling_eV": 0.6, "spin_orbit_coupling_included": true, "bare_ionisation_energy_eV": 4.64, "bare_electron_affinity_eV": 3.2}, "film": {"formula": "V2Se9", "space_group": "C2/c", "lattice_lengths_A": [10.542, 12.554, 8.15], "face": "(110)", "cells_in_the_ending": 1, "outer_planes_before_relaxing": "Se, Se at 0.7 Å, VSe at 1.1 Å, Se₄ at 2.4 Å (the cut goes through a plane of Se₂, and leaves it partly filled, with Se)", "on_the_relaxed_bare_face": "each element's outermost atom lies at a depth of 0.0 Å for Se and 1.7 Å for V", "note": "The lattice lengths are the unstrained crystal's, and the bare levels the strained film's.", "hse06_gap_eV": 1.53, "r2scan_rvv10_gap_without_spin_orbit_coupling_eV": 0.8, "spin_orbit_coupling_included": true, "bare_ionisation_energy_eV": 5.82, "bare_electron_affinity_eV": 4.28}, "fit": "1 cell of V₂Se₉(110) on 4 of VFeSb(100), with [001] along [01-1], in 65.9 Å² and 162 atoms; the film is strained by +2.8% and −3.9% in the plane and +0.0% along its normal", "values": {"valence_offset_eV": 0.17, "conduction_offset_eV": 0.26, "work_of_separation_J_per_m2": 2.26, "shortest_distance_across_A": 2.28, "interface_dipole_eV": 1.34, "alignment": "staggered (type II), with the lower conduction edge in VFeSb and the higher valence edge in V₂Se₉"}, "standard_errors": {}, "definitions": {"valence_offset_eV": "The film's valence edge less the substrate's.", "conduction_offset_eV": "The film's conduction edge less the substrate's.", "work_of_separation_J_per_m2": "The energy to part the interface into two relaxed slabs, with the film still strained.", "shortest_distance_across_A": "The shortest distance between an atom of the substrate and one of the film.", "interface_dipole_eV": "How far joining raises the film's levels against the substrate's, from where a common vacuum level puts them."}, "search": ["the learned potential PET-MAD, with D3's dispersion, relaxed 32 placings, and has a work of separation of 2.12 J/m² for this one", "VFeSb(100) is made neutral by a partly filled outer plane, and ends, before relaxing and in 2 cells of its face, in Fe, V₂Sb₂ at 1.4 Å, Fe₂ at 2.9 Å", "V₂Se₉ ends, before relaxing and in one cell of its face, in Se, Se at 0.7 Å, VSe at 1.1 Å, Se₄ at 2.4 Å (the cut goes through a plane of Se₂, and leaves it partly filled, with Se)"], "other_endings": [], "bonding": "shortest distance across 2.28 Å (Se–Fe, the film's atom first); contacts within 1.17 times their covalent radii and 0.7 Å of both atoms' shortest: Se–Fe 7.6 per nm² at 2.28–2.42 Å, Se–V 6.1 per nm² at 2.34–2.50 Å, V–Fe 1.5 per nm² at 2.78 Å, V–Sb 1.5 per nm² at 2.94 Å", "structure": {"cell_A": [[0.0, 8.115, 0.0], [-8.115, 0.0, 0.0], [0.0, 0.0, 60.48]], "symbols": "Fe V Sb V Sb Fe Fe V Sb V Sb Fe Fe V Sb V Sb Fe Fe V Sb V Sb Fe Fe V Sb V Sb Fe Fe V Sb V Sb Fe Fe V Sb V Sb Fe Fe V Sb V Sb Fe Fe V Sb V Sb Fe Fe V Sb V Sb Fe Fe V Sb V Sb Fe Fe V Sb V Sb Fe Fe V Sb V Sb Fe Fe V Sb V Sb Fe Fe V Sb V Sb Fe Fe V Sb V Sb Fe Se Se V Se Se Se Se Se V Se Se Se Se V Se Se Se Se Se V Se Se Se Se V Se Se Se Se Se V Se Se Se Se V Se Se Se Se Se V Se Se Se Se V Se Se Se Se Se V Se Se Se Se V Se Se Se Se Se V Se Se", "substrate_atoms": 96, "positions_from_the_learned_potential_A": [[-0.0, 6.09, 6.65], [-5.78, 2.03, 7.95], [-0.01, 3.74, 7.57], [-2.35, 2.03, 7.95], [-0.01, 0.32, 7.57], [-2.03, 4.06, 9.19], [-6.09, 4.06, 9.19], [-0.0, 0.0, 10.57], [-2.03, 2.03, 10.67], [-8.11, 4.06, 10.57], [-6.09, 2.03, 10.67], [-0.0, 6.09, 12.06], [0.0, 2.03, 12.06], [-6.09, 2.03, 13.5], [-0.0, 4.06, 13.5], [-2.03, 2.03, 13.5], [0.0, 0.0, 13.5], [-2.03, 4.06, 14.93], [-6.09, 4.06, 14.93], [-0.0, 0.0, 16.37], [-2.03, 2.03, 16.37], [0.0, 4.06, 16.37], [-6.09, 2.03, 16.37], [0.0, 6.09, 17.8], [0.0, 2.03, 17.8], [-6.09, 2.03, 19.23], [0.0, 4.06, 19.23], [-2.03, 2.03, 19.23], [0.0, 0.0, 19.23], [-2.03, 4.06, 20.67], [-6.09, 4.06, 20.67], [-0.0, 0.0, 22.1], [-2.03, 2.03, 22.1], [0.0, 4.06, 22.1], [-6.09, 2.03, 22.1], [0.0, 6.09, 23.54], [0.0, 2.03, 23.54], [-6.08, 2.04, 24.93], [-0.01, 4.07, 24.98], [-6.07, 6.07, 25.0], [-8.11, 8.11, 24.97], [-2.05, 4.08, 26.45], [-6.05, 4.09, 26.35], [-8.07, 0.01, 27.8], [-2.09, 2.0, 27.84], [-0.0, 4.03, 27.84], [-5.9, 2.05, 27.73], [-8.0, 2.08, 29.01], [-4.06, 2.03, 6.65], [-1.72, 6.09, 7.95], [-4.06, 7.79, 7.57], [-6.41, 6.09, 7.95], [-4.06, 4.38, 7.57], [-6.09, 0.0, 9.19], [-2.03, 0.0, 9.19], [-4.06, 4.06, 10.57], [-6.09, 6.09, 10.67], [-4.06, 0.0, 10.57], [-2.03, 6.09, 10.67], [-4.06, 2.03, 12.06], [-4.06, 6.09, 12.06], [-2.03, 6.09, 13.5], [-4.06, 0.0, 13.5], [-6.09, 6.09, 13.5], [-4.06, 4.06, 13.5], [-6.09, 0.0, 14.93], [-2.03, 0.0, 14.93], [-4.06, 4.06, 16.37], [-6.09, 6.09, 16.37], [-4.06, 0.0, 16.37], [-2.03, 6.09, 16.37], [-4.06, 2.03, 17.8], [-4.06, 6.09, 17.8], [-2.03, 6.09, 19.23], [-4.06, 0.0, 19.23], [-6.09, 6.09, 19.23], [-4.06, 4.06, 19.23], [-6.09, 0.0, 20.67], [-2.03, 0.0, 20.67], [-4.06, 4.06, 22.1], [-6.09, 6.09, 22.1], [-4.06, 0.0, 22.1], [-2.03, 6.09, 22.1], [-4.06, 2.03, 23.54], [-4.06, 6.09, 23.54], [-2.03, 6.09, 25.03], [-4.06, 8.11, 24.93], [-2.02, 2.03, 24.97], [-4.03, 4.06, 24.94], [-6.08, 8.07, 26.41], [-2.05, 8.06, 26.42], [-4.03, 4.15, 27.75], [-6.18, 6.05, 27.94], [-4.05, 7.97, 27.71], [-1.97, 6.1, 28.05], [-4.21, 6.03, 29.48], [-1.74, 6.54, 53.83], [-7.25, 0.33, 52.93], [-0.09, 6.13, 52.12], [-1.86, 4.57, 52.65], [-0.25, 1.71, 51.38], [-5.8, 6.03, 51.72], [-3.84, 0.3, 51.09], [-4.97, 2.3, 51.19], [-6.34, 0.3, 50.56], [-7.18, 4.18, 50.98], [-0.64, 7.11, 50.15], [-2.15, 2.69, 49.01], [-3.18, 5.02, 49.03], [-4.4, 1.4, 48.91], [-5.7, 7.38, 48.37], [-6.84, 1.26, 48.28], [-4.97, 3.84, 48.07], [-2.34, 0.26, 48.03], [-0.39, 5.0, 46.92], [-2.67, 3.91, 46.79], [-3.59, 1.43, 46.42], [-0.56, 3.03, 45.73], [-3.54, 5.99, 45.66], [-0.51, 7.58, 44.98], [-1.43, 5.11, 44.61], [-3.71, 4.02, 44.48], [-1.76, 0.65, 43.37], [-7.25, 5.18, 43.33], [-5.34, 7.81, 43.1], [-6.55, 1.65, 43.12], [-7.79, 7.64, 42.48], [-0.92, 3.95, 42.42], [-1.95, 6.35, 42.38], [-3.6, 2.02, 40.98], [-4.62, 4.42, 40.93], [-5.87, 0.73, 40.87], [-7.11, 6.72, 40.23], [-0.21, 0.56, 40.25], [-6.41, 3.19, 40.02], [-3.79, 7.72, 39.98], [-1.83, 4.35, 38.87], [-4.12, 3.26, 38.74], [-5.04, 0.78, 38.37], [-2.01, 2.38, 37.69], [-4.98, 5.33, 37.62], [-1.96, 6.93, 36.93], [-2.88, 4.46, 36.56], [-5.16, 3.37, 36.44], [-3.25, 0.05, 35.44], [-0.66, 4.46, 35.1], [-6.83, 6.88, 34.89], [-7.82, 0.84, 34.98], [-1.22, 6.99, 34.46], [-2.55, 3.4, 34.24], [-3.5, 5.76, 34.44], [-5.36, 1.14, 32.73], [-6.57, 3.95, 31.87], [-7.42, 7.91, 32.7], [-1.08, 6.24, 32.08], [-1.69, 0.33, 32.49], [-0.4, 3.85, 30.28], [-5.43, 6.05, 31.49], [-3.81, 3.72, 30.09], [-5.76, 1.98, 30.52], [-7.41, 0.2, 30.19], [-3.88, 0.25, 30.02]], "relaxed_positions_A": [[-0.0, 6.09, 6.65], [-5.78, 2.03, 7.95], [-0.01, 3.74, 7.57], [-2.35, 2.03, 7.95], [-0.01, 0.32, 7.57], [-2.03, 4.06, 9.19], [-6.09, 4.06, 9.19], [-0.0, 0.0, 10.57], [-2.03, 2.03, 10.67], [-8.11, 4.06, 10.57], [-6.09, 2.03, 10.67], [0.0, 6.09, 12.06], [0.0, 2.03, 12.06], [-6.09, 2.03, 13.5], [0.0, 4.06, 13.5], [-2.03, 2.03, 13.5], [0.0, 0.0, 13.5], [-2.03, 4.06, 14.93], [-6.09, 4.06, 14.93], [0.0, 0.0, 16.37], [-2.03, 2.03, 16.37], [0.0, 4.06, 16.37], [-6.09, 2.03, 16.37], [0.0, 6.09, 17.8], [0.0, 2.03, 17.8], [-6.09, 2.03, 19.23], [0.0, 4.06, 19.23], [-2.03, 2.03, 19.23], [0.0, 0.0, 19.23], [-2.03, 4.06, 20.67], [-6.09, 4.06, 20.67], [0.0, 0.0, 22.1], [-2.03, 2.03, 22.1], [0.0, 4.06, 22.1], [-6.09, 2.03, 22.1], [0.0, 6.09, 23.54], [0.0, 2.03, 23.54], [-6.1, 2.04, 24.93], [-0.03, 4.07, 24.99], [-6.08, 6.08, 24.99], [-8.13, 8.1, 24.99], [-2.08, 4.13, 26.46], [-6.06, 4.1, 26.37], [-8.07, 0.04, 27.87], [-2.11, 2.03, 27.85], [0.04, 4.04, 27.85], [-5.92, 2.05, 27.74], [-8.03, 2.03, 28.98], [-4.06, 2.03, 6.65], [-1.72, 6.09, 7.95], [-4.06, 7.79, 7.57], [-6.41, 6.09, 7.95], [-4.06, 4.38, 7.57], [-6.09, 0.0, 9.19], [-2.03, 0.0, 9.19], [-4.06, 4.06, 10.57], [-6.09, 6.09, 10.67], [-4.06, 0.0, 10.57], [-2.03, 6.09, 10.67], [-4.06, 2.03, 12.06], [-4.06, 6.09, 12.06], [-2.03, 6.09, 13.5], [-4.06, 0.0, 13.5], [-6.09, 6.09, 13.5], [-4.06, 4.06, 13.5], [-6.09, 0.0, 14.93], [-2.03, 0.0, 14.93], [-4.06, 4.06, 16.37], [-6.09, 6.09, 16.37], [-4.06, 0.0, 16.37], [-2.03, 6.09, 16.37], [-4.06, 2.03, 17.8], [-4.06, 6.09, 17.8], [-2.03, 6.09, 19.23], [-4.06, 0.0, 19.23], [-6.09, 6.09, 19.23], [-4.06, 4.06, 19.23], [-6.09, 0.0, 20.67], [-2.03, 0.0, 20.67], [-4.06, 4.06, 22.1], [-6.09, 6.09, 22.1], [-4.06, 0.0, 22.1], [-2.03, 6.09, 22.1], [-4.06, 2.03, 23.54], [-4.06, 6.09, 23.54], [-2.04, 6.09, 25.05], [-4.06, 8.12, 24.93], [-2.03, 2.02, 24.98], [-4.05, 4.06, 24.94], [-6.07, 8.1, 26.39], [-2.07, 8.07, 26.43], [-4.05, 4.19, 27.75], [-6.19, 6.09, 27.95], [-4.07, 7.97, 27.7], [-1.96, 6.11, 28.09], [-4.28, 6.16, 29.59], [-1.72, 6.26, 53.86], [-7.24, 0.05, 52.96], [-0.08, 5.85, 52.14], [-1.85, 4.29, 52.68], [-0.24, 1.43, 51.41], [-5.78, 5.75, 51.74], [-3.82, 0.02, 51.12], [-4.96, 2.03, 51.21], [-6.32, 0.02, 50.59], [-7.17, 3.9, 51.01], [-0.62, 6.84, 50.18], [-2.14, 2.41, 49.04], [-3.17, 4.75, 49.06], [-4.39, 1.12, 48.94], [-5.68, 7.1, 48.4], [-6.82, 0.98, 48.31], [-4.95, 3.56, 48.09], [-2.33, -0.02, 48.06], [-0.37, 4.72, 46.94], [-2.66, 3.63, 46.82], [-3.58, 1.15, 46.45], [-0.55, 2.76, 45.76], [-3.52, 5.71, 45.69], [-0.49, 7.31, 45.01], [-1.41, 4.83, 44.64], [-3.7, 3.74, 44.51], [-1.74, 0.37, 43.4], [-7.23, 4.9, 43.36], [-5.33, 7.53, 43.13], [-6.54, 1.37, 43.15], [-7.77, 7.36, 42.51], [-0.91, 3.67, 42.45], [-1.94, 6.07, 42.4], [-3.58, 1.74, 41.01], [-4.61, 4.14, 40.96], [-5.86, 0.45, 40.9], [-7.1, 6.44, 40.26], [-0.19, 0.28, 40.28], [-6.4, 2.91, 40.05], [-3.77, 7.44, 40.01], [-1.82, 4.07, 38.9], [-4.1, 2.98, 38.77], [-5.02, 0.5, 38.4], [-2.0, 2.11, 37.71], [-4.97, 5.06, 37.65], [-1.94, 6.66, 36.96], [-2.86, 4.18, 36.59], [-5.15, 3.09, 36.47], [-3.18, -0.23, 35.42], [-0.63, 4.16, 35.12], [-6.81, 6.55, 34.87], [-7.82, 0.5, 35.02], [-1.2, 6.66, 34.45], [-2.56, 3.07, 34.32], [-3.47, 5.44, 34.43], [-5.29, 0.92, 32.81], [-6.01, 3.25, 32.78], [-7.4, 7.64, 32.71], [-0.98, 5.94, 32.01], [-1.74, -0.03, 32.51], [0.41, 3.89, 30.27], [-5.43, 6.17, 31.69], [-4.0, 3.81, 30.09], [-5.84, 2.16, 30.68], [-7.45, 0.25, 30.28], [-4.03, 0.37, 29.99]], "largest_force_eV_per_A": 0.06}, "notes_on_the_results": {"warnings": ["Alone, the slab of VFeSb has states deep in its gap, as a face that isn't fully reconstructed does. Its bare levels, the dipole and the work may therefore be far from a real surface's, and so may the line-up where the crystals hardly bond.", "The slab of V₂Se₉ carries a field, by which its levels are put 0.13 eV lower at the interface than in its middle. The values are less sure for that.", "Alone, the slab of V₂Se₉ has states deep in its gap, as a face that isn't fully reconstructed does. Its bare levels, the dipole and the work may therefore be far from a real surface's, and so may the line-up where the crystals hardly bond.", "The joined cell has next to no gap in r²SCAN, so the offsets depend on how the states there are filled.", "The joined cell has rearranged, moving an atom of Se in V₂Se₉ by 2.4 Å, and another search could end elsewhere.", "The crystals have begun to react or mix, and the values include that. These atoms have lost at least half of their shortest bonds to their own crystal, and are bonded to the other: 1 Se of V₂Se₉ (from Se to Fe) and 2 Se of V₂Se₉ (from Se to V)."]}, "run_times": ["structure search with the learned potential PET-MAD and D3 (162 atoms): 439 s on 16 vCPUs (AMD EPYC).", "r²SCAN+rVV10 potentials and edges of a bulk crystal in our DFT code, 2 runs (3 to 22 atoms): 7 to 25 s each on 16 vCPUs (Intel Xeon).", "HSE06 band edges of a bulk crystal in our DFT code (3 atoms): 13 s on 16 vCPUs (AMD EPYC).", "HSE06 band edges of a bulk crystal in our DFT code (22 atoms): 12 s on 60 vCPUs (AMD EPYC).", "r²SCAN+rVV10 relaxation of a slab in our DFT code, 3 runs (66 to 162 atoms): 54 to 1,675 s each on 16 vCPUs (AMD EPYC, Intel Xeon).", "r²SCAN+rVV10 single point of a slab in our DFT code, 3 runs (66 to 162 atoms): 130 to 1,168 s each on 16 vCPUs (AMD EPYC, Intel Xeon)."]}